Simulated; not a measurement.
{"formula": "LaRuRhB2", "space_group": "F222", "property": "Bader charges", "method": {"name": "r²SCAN, with Bader's analysis of the density", "program": "our DFT code", "known_error": "In our tests on over 100 crystals, our DFT code's and VASP's mean charges of an element differed by 0.01 e in the median, and by about 0.3 e at most, in perchlorates, where our DFT code's match a calculation with all the electrons."}, "notes": ["Sites are numbered by element in the order of the structure's list, and are given only where an element's atoms differ by 0.05 e or more.", "A Bader charge is not an oxidation state: in a salt it's usually smaller, and in an alloy it also counts how the atoms share the space.", "Our own script averages the atoms' charges, and gives any maximum of the density on a bond between two like atoms of a non-metal or metalloid to those atoms.", "Electrons between the atoms, as in an electride, count as an atom's unless the density has a maximum there."], "structure": {"cell": {"a": 6.305, "b": 9.234, "c": 10.392}, "sites": [["La", "4a", 0, 0, 0], ["La", "4c", 0.25, 0.25, 0.25], ["Ru", "8g", 0, 0, 0.365], ["Rh", "8h", 0.25, 0.25, 0.6169], ["B", "8f", 0, 0.3299, 0], ["B", "8i", 0.25, 0.5679, 0.25]], "relaxed_in": "r²SCAN", "starting_structure": "a guess, made by putting other elements into another crystal's structure, and relaxing or resizing it with learned potentials"}, "values": {"mean_charges_e": {"La": 1.62, "Ru": -0.49, "Rh": -0.6, "B": -0.27}, "charges_of_unlike_sites_e": {"B1": -0.24, "B2": -0.3}, "mean_basin_volumes_Å3": {"La": 20.5, "Ru": 17.4, "Rh": 17.8, "B": 9.9}}, "ground_state": {"method": "r²SCAN", "program": "our DFT code", "energy_above_hull_meV_per_atom": 0, "magnetic_order": "none"}, "run_times": {"this_property": ["Our DFT code, r²SCAN single point with Bader charges (10 atoms, 576 k-points): 55 s on 4 vCPUs (AMD EPYC)."]}}